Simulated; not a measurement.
{"series": "Core-level shifts of the host's atoms around a guest on a site of Sn next to Y on a site of Sn in litharge-type SnO", "what_changes": "the guest and the charge, and with them at times the shape or the kind of site", "about": "These values are gathered from the members' own records, and the series may have further members that aren't given here. A pair of members is compared in the methods that have both. The methods disagree on it if two put it in opposite orders, each by more than any stated margin, and it's otherwise too close to tell if one is within that margin. Signs are counted likewise. A percentage is null where the mean size is within the margin. Agreement between methods doesn't show that they're right.", "quantities": [{"quantity": "the O 1s shift of any O that is bonded to H, or else of the defect's own O, or else of the one whose bonds it changes most, or if our count of bonds finds none, of the one within 5.5 Å that has the largest initial-state shift, against its own site in the perfect crystal (or, if it's on none, the mean of the sites), in eV", "methods_and_checks": ["Each is a ΔSCF shift in VASP, with a whole core hole, on r²SCAN's structure in a cell of 120 sites, and is positive for a higher binding energy. A small v is a vacancy. This method missed its lab check: r²SCAN's shifts of hosts' atoms were a mean 56% off those measured for the same bonds at surfaces, at interfaces and in films, mostly too large at charged defects and too small at neutral ones, and its shifts of guests were 89% off. That of Si–H in silicon had the wrong sign, and no metal's line was checked."], "members": [{"member": "In_Sn–Y_Sn(0)", "note": "The O is on or near a site of its own, 2.3 Å from the nearest part of the defect, and has 3 Sn at 2.20 to 2.21 Å and 1 In at 2.34 Å.", "r²SCAN": -0.15, "HSE06": -0.14, "PBEsol": -0.14}, {"member": "K_Sn–Y_Sn(0)", "note": "The O is on or near a site of its own, 2.1 Å from the nearest part of the defect, and has 2 Sn at 2.14 to 2.15 Å, 1 Y at 2.15 Å and 1 K at 2.65 Å.", "r²SCAN": -0.37, "HSE06": -0.37, "PBEsol": -0.34}, {"member": "Na_Sn–Y_Sn(0)", "note": "The O is on or near a site of its own, 2.2 Å from the nearest part of the defect, and has 2 Sn at 2.15 to 2.16 Å, 1 Y at 2.16 Å and 1 Na at 2.34 Å.", "r²SCAN": -0.3, "HSE06": -0.3, "PBEsol": -0.28}, {"member": "Y_Sn–Y_Sn(+2)", "note": "The O is part of the defect itself, on no site of O's own or sharing one, and has 2 Y at 2.12 to 2.19 Å, 1 Sn at 2.20 Å and 1 O at 2.70 Å. Another O's initial-state shift in r²SCAN is the other way, +0.49 eV against this one's -0.45.", "r²SCAN": -0.13, "HSE06": -0.13, "PBEsol": -0.11}, {"member": "Y_Sn–Y_Sn(0)", "note": "The O is part of the defect itself, on no site of O's own or sharing one, and has 2 Y at 2.10 to 2.17 Å, 1 Sn at 2.31 Å and 1 O at 2.70 Å.", "r²SCAN": -0.73, "HSE06": -0.74, "PBEsol": -0.68}], "agreement": {"margin": 0.1, "all methods": {"on_each_member's_sign": {"agree": 5, "disagree": 0}, "on_each_pair's_order": {"agree": 8, "disagree": 0, "too_close_to_tell": 2}}, "HSE06 against r²SCAN": {"on_each_member's_sign": {"agree": 5, "disagree": 0}, "on_each_pair's_order": {"agree": 8, "disagree": 0, "too_close_to_tell": 2}, "mean_difference": 0.0, "mean_absolute_difference_as_percent_of_the_mean_size": 1.2, "mean_absolute_difference_in_changes_between_members_as_percent_of_their_mean_size": 2.8}, "PBEsol against r²SCAN": {"on_each_member's_sign": {"agree": 5, "disagree": 0}, "on_each_pair's_order": {"agree": 8, "disagree": 0, "too_close_to_tell": 2}, "mean_difference": 0.026, "mean_absolute_difference_as_percent_of_the_mean_size": 7.7, "mean_absolute_difference_in_changes_between_members_as_percent_of_their_mean_size": 6.3}}}]}